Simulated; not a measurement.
{"formula": "Pt9Si2Sb", "space_group": "P4/mmm", "property": "Bader charges", "method": {"name": "r²SCAN, with Bader's analysis of the density", "program": "our DFT code", "known_error": "In our tests on over 100 crystals, our DFT code's and VASP's mean charges of an element differed by 0.01 e in the median, and by about 0.3 e at most, in perchlorates, where our DFT code's match a calculation with all the electrons."}, "notes": ["Sites are numbered by element in the order of the structure's list, and are given only where an element's atoms differ by 0.05 e or more.", "A Bader charge is not an oxidation state: in a salt it's usually smaller, and in an alloy it also counts how the atoms share the space.", "Our own script averages the atoms' charges, and gives any maximum of the density on a bond between two like atoms of a non-metal or metalloid to those atoms.", "Electrons between the atoms, as in an electride, count as an atom's unless the density has a maximum there.", "The values leave out spin–orbit coupling."], "structure": {"cell": {"a": 3.953, "c": 11.758}, "sites": [["Pt", "1a", 0, 0, 0], ["Pt", "2e", 0, 0.5, 0.5], ["Pt", "2g", 0, 0, 0.3392], ["Pt", "4i", 0, 0.5, 0.18], ["Si", "2h", 0.5, 0.5, 0.3393], ["Sb", "1c", 0.5, 0.5, 0]], "relaxed_in": "r²SCAN", "starting_structure": "a guess, made by putting other elements into a known structure and scaling its cell"}, "values": {"mean_charges_e": {"Pt": -0.33, "Si": 1.0, "Sb": 1.02}, "charges_of_unlike_sites_e": {"Pt1": -0.41, "Pt2": -0.35, "Pt3": -0.27, "Pt4": -0.34}, "mean_basin_volumes_Å3": {"Pt": 16.4, "Si": 10.7, "Sb": 15.2}}, "ground_state": {"method": "r²SCAN", "program": "our DFT code", "energy_above_hull_meV_per_atom": 262, "magnetic_order": "none"}, "run_times": {"this_property": ["Our DFT code, r²SCAN single point with Bader charges (12 atoms, 486 k-points): 32 s on 4 vCPUs (AMD EPYC)."]}}